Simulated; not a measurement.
{"formula": "Y2Ni3ZnSn4", "space_group": "P-4m2", "property": "plasma frequency and Fermi velocity", "method": {"name": "r²SCAN", "program": "The DFT code and BoltzTraP2 26.3.1", "known_error": "In our tests on 28 metals, its plasma frequencies missed the measured ones by 13% in the median and were mostly too high, most of all in the magnets Fe and FeSn, at 1.7 and 2.6 times the measured."}, "notes": ["BoltzTraP2 interpolated the bands from 252 irreducible k-points. The sums over the Fermi surface are at 300 K, without spin–orbit coupling. The plasma frequency is Drude's, unscreened. All electrons are taken to have one mean free path λ, which isn't calculated. Correlations that make electrons heavier are left out."], "values": {"plasma_frequency_eV": 4.64, "rms_fermi_velocity_1e5_m_per_s": 6.67, "resistivity_times_mean_free_path_1e-16_ohm_m2": 15.6, "lowest_plasma_frequency_eV": 4.0, "highest_plasma_frequency_eV": 4.93, "resistivity_times_mean_free_path_along_best_axis_1e-16_ohm_m2": 13.7, "resistivity_times_mean_free_path_along_worst_axis_1e-16_ohm_m2": 21.7}, "structure": {"cell": {"a": 4.299, "c": 10.597}, "sites": [["Y", "2g", 0, 0.5, 0.2503], ["Ni", "1a", 0, 0, 0], ["Ni", "2g", 0, 0.5, 0.6279], ["Zn", "1b", 0.5, 0.5, 0], ["Sn", "1c", 0.5, 0.5, 0.5], ["Sn", "1d", 0, 0, 0.5], ["Sn", "2g", 0, 0.5, 0.8597]], "relaxed_in": "r²SCAN", "starting_structure": "a guess, made by putting other elements into a known structure and scaling its cell"}, "ground_state": {"method": "r²SCAN", "program": "dft", "energy_above_hull_meV_per_atom": 53, "magnetic_order": "none"}, "notes_on_the_results": {"notes": ["The plasma frequency is 4.93 eV in the ab plane and 4.00 along c, with a root mean square of 4.64. On their own k-mesh, these sums have 0.36 states per eV and atom at the Fermi level.", "The resistivity times λ is 13.7 × 10⁻¹⁶ Ω m² in the ab plane and 21.7 along c, with a harmonic mean of 15.6."]}, "run_times": {"this_property": ["r²SCAN single point with band energies (10 atoms, 256 k-points, bands at 50 k-points): 33 s on 4 vCPUs (AMD EPYC).", "r²SCAN single point with band energies, 4 runs (10 atoms, 256 k-points): from 12 s (bands at 115 k-points) to 31 s (bands at 320 k-points) on 16 vCPUs (AMD EPYC), summing to 88 s.", "BoltzTraP2, band interpolation and Boltzmann transport, 3 runs (10 atoms, 5 bands): from 4 s (50 irreducible k-points) to 5 s (252 irreducible k-points) on 4 vCPUs (Intel Xeon), summing to 13 s.", "Together these used 27 vCPU-minutes."]}}